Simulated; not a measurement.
{"formula": "Sc2Ir2Zn", "space_group": "C2/c", "property": "Bader charges", "method": {"name": "r²SCAN, with Bader's analysis of the density", "program": "our DFT code", "known_error": "In our tests on over 100 crystals, our DFT code's and VASP's mean charges of an element differed by 0.01 e in the median, and by about 0.3 e at most, in perchlorates, where our DFT code's match a calculation with all the electrons."}, "notes": ["A Bader charge is not an oxidation state: in a salt it's usually smaller, and in an alloy it also counts how the atoms share the space.", "Our own script averages the atoms' charges, and gives any maximum of the density on a bond between two like atoms of a non-metal or metalloid to those atoms.", "Electrons between the atoms, as in an electride, count as an atom's unless the density has a maximum there.", "The values leave out spin–orbit coupling."], "values": {"mean_charges_e": {"Sc": 1.62, "Ir": -1.64, "Zn": 0.04}, "mean_basin_volumes_Å3": {"Sc": 11.0, "Ir": 25.6, "Zn": 15.5}}, "structure": {"cell": {"a": 9.708, "b": 5.054, "c": 7.659, "beta": 109.18}, "sites": [["Sc", "8f", 0.1458, 0.1571, 0.1488], ["Ir", "8f", 0.1355, 0.3446, 0.5175], ["Zn", "4e", 0, 0.6636, 0.25]], "relaxed_in": "r²SCAN", "starting_structure": "a guess, made by putting other elements into a known structure and scaling its cell"}, "ground_state": {"method": "r²SCAN", "program": "our DFT code", "energy_above_hull_meV_per_atom": 123, "magnetic_order": "none"}, "run_times": {"this_property": ["Our DFT code, r²SCAN single point with Bader charges (10 atoms, 540 k-points): 20 s on 16 vCPUs (AMD EPYC)."]}}